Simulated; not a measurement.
{"formula": "RbCmSe2", "space_group": "R-3m", "property": "magnetic ordering temperature, exchange couplings and magnons", "method": {"name": "r²SCAN+rVV10 fit to collinear orders' energies, with a classical Monte Carlo", "program": "The DFT code and UppASD 6.0.2", "known_error": "Our tests had too few crystals with such spins to give its error."}, "notes": ["These values belong to the calculated collinear order, which may well not be the real one, and another order would have others.", "The couplings are from the energies of collinear orders, with the relaxed crystal held. 14 runs were made, in cells of up to 16 atoms. The k-meshes have 24 to 49 points.", "The Curie–Weiss temperature is much rougher than an ordering temperature, and can have the wrong sign where couplings compete.", "With the same couplings, quantum spins S would have mean-field and Curie–Weiss temperatures (S + 1)/S times as large as these classical ones.", "The remaining notes are on the crystal's structure and ground state.", "Nearly all the compounds of Cm from which the hull is built are copies of like elements' compounds, so a missing competing phase is likelier than usual.", "The gap in r²SCAN+rVV10 is typically 20 to 30% too narrow, by our tests.", "With spin–orbit coupling a gap in r²SCAN+rVV10 is usually too narrow, so it needn't be nearer the real one than the gap without.", "r²SCAN+rVV10 can choose the wrong magnetic order, or give one to a crystal that really has none."], "caution": "Some of these results are doubtful; see the notes after them.", "values": {"neel_temperature_K": null}, "structure": {"cell": {"a": 4.285, "c": 23.696}, "sites": [["Rb", "3a", 0, 0, 0], ["Cm", "3b", 0, 0, 0.5], ["Se", "6c", 0, 0, 0.2337]], "relaxed_in": "r²SCAN+rVV10", "starting_structure": "a guess, made by putting other elements into another crystal's structure, with its cell estimated from like compounds, by learned potentials and a fit to DFT's volumes"}, "ground_state": {"method": "r²SCAN+rVV10", "program": "dft", "energy_above_hull_meV_per_atom": 0, "magnetic_order": "antiferromagnetic"}, "notes_on_the_results": {"notes": ["Because of the f moments of Cm, none of the figures below is given as a value.", "They are fitted to E = −Σ J e·e over pairs of unit vectors, so a positive J favours parallel spins. There are 4 couplings, out to 8.6 Å, which take in those of longer bonds. Of the couplings, 2 are too small to tell from none, and taken as none. The fit misses the energies by 0.06 meV per spin, where those energies span 7.3 meV per spin. The spins are Cm 7.0 μB, by the orders' net moments. Spin–orbit coupling is left out, and the functional describes the f moments of Cm badly, so what follows may be far from the truth. One of the orders lies 0.20 meV per spin below the calculated order.", "The chief couplings in meV, each with the first atom's number of such neighbours and how their spins lie: Cm–Cm −1.76 (6 at 4.29 Å, 67% opposed), −0.04 (6 at 8.57 Å, parallel).", "All of one atom's couplings add up to: Cm +3.30 meV. In such a sum each counts as positive where it favours this order. In the model, parallel spins lie 7.1 meV per spin above this order, with the structure held.", "Cooled in UppASD, the model ends in a spiral or canted state, 1.1 meV per spin below this order. That gain is 39.1% of the cooled state's energy. In that state the Cm–Cm pairs at 4.29 Å that are parallel in this order have a mean cosine of −0.50, and the Cm–Cm pairs at 4.29 Å that are opposed in this order have a mean cosine of −0.50.", "In a classical Monte Carlo (UppASD) the cooled state orders at 6.8 K, against 21 K in mean field. That state isn't the collinear order that was calculated. In one direction its order has next to no stiffness, since its layers or chains are hardly coupled or since couplings cancel, and a lone layer or chain of such spins never quite orders. So the Monte Carlo's figure is only an estimate: the temperature at which the order spreads across the finite sample that was simulated, or across one of its layers. Whether and where the real crystal orders would depend on its anisotropy and on quantum fluctuations, which are left out. The Curie–Weiss temperature is −42 K for these classical spins."]}, "run_times": {"this_property": ["r²SCAN+rVV10 single point, 6 runs (8 atoms, spin-polarised): from 45 s (36 k-points) to 81 s (49 k-points) on 4 vCPUs (Intel Xeon), summing to 5.5 min.", "r²SCAN+rVV10 single point, 8 runs (16 atoms, spin-polarised): from 25 s (3×3×3 k-mesh) to 39 s (24 k-points) on 16 vCPUs (Intel Xeon), summing to 4.3 min.", "UppASD, classical Heisenberg Monte Carlo temperature scan with the model's ground state (2 spins and 12 couplings per cell, supercells of some thousands of spins): 37 s on 16 vCPUs (AMD EPYC).", "Together these used 1.7 vCPU-hours."]}}